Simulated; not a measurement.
{"formula": "NbRu6In5", "space_group": "Cmmm", "property": "Bader charges", "method": {"name": "r²SCAN, with Bader's analysis of the density", "program": "our DFT code", "known_error": "In our tests on over 100 crystals, our DFT code's and VASP's mean charges of an element differed by 0.01 e in the median, and by about 0.3 e at most, in perchlorates, where our DFT code's match a calculation with all the electrons."}, "notes": ["A Bader charge is not an oxidation state: in a salt it's usually smaller, and in an alloy it also counts how the atoms share the space.", "Our own script averages the atoms' charges, and gives any maximum of the density on a bond between two like atoms of a non-metal or metalloid to those atoms.", "Electrons between the atoms, as in an electride, count as an atom's unless the density has a maximum there."], "values": {"mean_charges_e": {"Nb": 1.37, "Ru": -0.68, "In": 0.54}, "mean_basin_volumes_Å3": {"Nb": 12.9, "Ru": 17.9, "In": 14.9}}, "structure": {"cell": {"a": 4.509, "b": 13.506, "c": 6.403}, "sites": [["Nb", "2a", 0, 0, 0], ["Ru", "4l", 0, 0.5, 0.2454], ["Ru", "8n", 0, 0.164, 0.2459], ["In", "2d", 0, 0, 0.5], ["In", "4i", 0, 0.3341, 0], ["In", "4j", 0, 0.3332, 0.5]], "relaxed_in": "r²SCAN", "starting_structure": "a guess, made by putting other elements into a known structure and scaling its cell"}, "ground_state": {"method": "r²SCAN", "program": "our DFT code", "energy_above_hull_meV_per_atom": 105, "magnetic_order": "none"}, "run_times": {"this_property": ["Our DFT code, r²SCAN single point with Bader charges (12 atoms, 480 k-points): 19 s on 16 vCPUs (AMD EPYC)."]}}